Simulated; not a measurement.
{"material": "Ia-3 Y₂O₃(110) on Fm-3m HfO₂(110)", "family": "junctions of semiconductors and insulators", "design": {"substrate": "HfO2 Fm-3m", "film": "Y2O3", "fit": 1}, "method": "One abrupt interface between two stoichiometric slabs in vacuum, at 0 K, with the film strained to the substrate. Indices are on the axes of each space group's standard setting. Each crystal was relaxed beforehand in r²SCAN+rVV10 in VASP. The learned potential PET-MAD ranked its faces and endings, and with D3 chose the arrangement, and but for magnetic metals and some other magnets set the film's thinning and inner displacements and each slab's far face, which DFT holds as they are. r²SCAN+rVV10 in our DFT code (PAW, 480 eV, dipole correction) relaxed up to 6 Å on each side of the interface, and the same atoms of each slab alone, for up to three pairs of endings. The values are those of the pair with the highest work of separation less the cost of its two cuts, which is the potential's less what the bare slabs gain in DFT. Band edges are those of the unstrained bulk crystals in HSE06, plus any spin–orbit shift from r²SCAN in VASP, lined up by the atoms' potentials in each slab's middle, and followed to the interface along any field there.", "check_against_measurements": {"summary": "The valence offsets were compared with published measurements on 103 pairs, whatever face was measured, and the conduction offsets on 40, many of them derived from measured gaps. They were 0.91 and 0.93 eV off (root mean square). Half of the valence offsets were within 0.38 eV, but 19 missed by over 1 eV, and the worst by 3.9 eV. Sorted afterwards, those with a face that is said to be made neutral by a partly filled plane, or with a warning of a field, did no better than predicting no change, and those with a gap of over 6 eV were about 1.2 eV off. The work and the dipole are unchecked. About a fifth of the library was added after this comparison: most of its magnets, ordered alloys and semimetals, every crystal of over 24 atoms, and those with Pr, Nd or a noble gas.", "properties": {"valence offset": {"bar": "missed, with a mean error in a change of 0.92 eV, against a bar of 0.35 and 1.76 for predicting no change", "least_change_taken_as_resolved": "0.95 eV"}, "conduction offset": {"bar": "missed, with a mean error in a change of 0.70 eV, against a bar of 0.35 and 1.42 for predicting no change", "least_change_taken_as_resolved": "0.95 eV"}}}, "known_limit": "Our DFT code often warns that a k-mesh, which is shifted off Γ, lacks the crystal's symmetry. For 107 bulk crystals with that warning, the HSE06 gaps were within 0.1 eV of VASP's. Its effect on the slabs is untested.", "warnings": ["Only those faces of Y₂O₃ that have small cells were tried, so it may have one of lower energy.", "Nothing tests how far the two crystals would react in time, or whether this interface could be grown. Other faces, endings or oxygen contents can give very different values."], "substrate": {"formula": "HfO2", "space_group": "Fm-3m", "lattice_lengths_A": [5.038, 5.038, 5.038], "face": "(110)", "cells_in_the_ending": 1, "outer_planes_before_relaxing": "HfO₂, HfO₂ at 1.8 Å", "on_the_relaxed_bare_face": "each element's outermost atom lies at a depth of 0.0 Å for O and 0.3 Å for Hf", "hse06_gap_eV": 5.43, "r2scan_rvv10_gap_without_spin_orbit_coupling_eV": 4.29, "spin_orbit_coupling_included": true, "bare_ionisation_energy_eV": 6.61, "bare_electron_affinity_eV": 1.18}, "film": {"formula": "Y2O3", "space_group": "Ia-3", "lattice_lengths_A": [10.585, 10.585, 10.585], "face": "(110)", "cells_in_the_ending": 1, "outer_planes_before_relaxing": "YO₃, Y₃O₂ at 0.4 Å, O at 0.6 Å, Y₃O₃ at 2.1 Å", "on_the_relaxed_bare_face": "each element's outermost atom lies at a depth of 0.0 Å for O and 0.1 Å for Y", "note": "The lattice lengths are the unstrained crystal's, and the bare levels the strained film's.", "hse06_gap_eV": 5.68, "r2scan_rvv10_gap_without_spin_orbit_coupling_eV": 4.61, "spin_orbit_coupling_included": true, "bare_ionisation_energy_eV": 6.05, "bare_electron_affinity_eV": 0.38}, "fit": "1 cell of Y₂O₃(110) on 4 of HfO₂(110), with [1-11] along [1-1-1], in 71.8 Å² and 232 atoms; the film is strained by −4.8% and −4.8% in the plane and +4.7% along its normal", "values": {"valence_offset_eV": -0.74, "conduction_offset_eV": -0.49, "work_of_separation_J_per_m2": 3.32, "shortest_distance_across_A": 2.08, "interface_dipole_eV": -1.29, "alignment": "staggered (type II), with the lower conduction edge in Y₂O₃ and the higher valence edge in HfO₂"}, "standard_errors": {"work_of_separation_J_per_m2": 0.02, "valence_offset_eV": 0.03, "conduction_offset_eV": 0.03, "interface_dipole_eV": 0.14, "shortest_distance_across_A": 0.02}, "definitions": {"valence_offset_eV": "The film's valence edge less the substrate's.", "conduction_offset_eV": "The film's conduction edge less the substrate's.", "work_of_separation_J_per_m2": "The energy to part the interface into two relaxed slabs, with the film still strained.", "shortest_distance_across_A": "The shortest distance between an atom of the substrate and one of the film.", "interface_dipole_eV": "How far joining raises the film's levels against the substrate's, from where a common vacuum level puts them.", "standard_errors": "Rough allowances for tied endings, a field in a slab, charge in r²SCAN's bands or a semimetal's gap on the k-mesh. They aren't statistical, and leave out the method's own error."}, "search": ["the learned potential PET-MAD, with D3's dispersion, relaxed 32 placings of 2 pairs of endings, and has a work of separation of 3.38 J/m² for this one", "HfO₂ ends, before relaxing and in one cell of its face, in HfO₂, HfO₂ at 1.8 Å", "Y₂O₃ ends, before relaxing and in one cell of its face, in YO₃, Y₃O₂ at 0.4 Å, O at 0.6 Å, Y₃O₃ at 2.1 Å"], "other_endings": ["in the same DFT with Y₂O₃ ending in Y₃O₃, YO₃ at 0.4 Å, YO₃ at 1.9 Å, Y₃O₂ at 2.2 Å, which ranks 0.03 J/m² behind: valence offset −0.81 eV, conduction offset −0.56 eV, dipole −1.58 eV and work of separation 3.29 J/m², with a bare ionisation energy of 5.84 eV for Y₂O₃ and O–Hf nearest across (its joined cell's furthest atom, of O, moved 0.39 Å)", "another pair of endings ties with the first, in this ranking or in the potential's alone, so its values could have come first"], "bonding": "shortest distance across 2.08 Å (O–Hf, the film's atom first); contacts within 1.17 times their covalent radii and 0.7 Å of both atoms' shortest: O–Hf 8.4 per nm² at 2.08–2.27 Å, Y–O 11.1 per nm² at 2.17–2.39 Å", "structure": {"cell_A": [[7.125, 5.038, 0.0], [-7.125, 5.038, 0.0], [0.0, 0.0, 51.2]], "symbols": "Hf O O Hf O O Hf O O Hf O O Hf O O Hf O O Hf O O Hf O O Hf O O Hf O O Hf O O Hf O O Hf O O Hf O O Hf O O Hf O O Hf O O Hf O O Hf O O Hf O O Hf O O Hf O O Hf O O Hf O O Hf O O Hf O O Hf O O Hf O O Hf O O Hf O O Hf O O Hf O O Hf O O Hf O O Hf O O Hf O O Hf O O Hf O O Hf O O Hf O O Hf O O Hf O O Hf O O Hf O O Y O O O Y Y O O O Y O Y O O Y Y O O Y O Y O O O Y Y O O O Y O Y O O Y Y O O Y O Y O O O Y Y O O O Y O Y O O Y Y O O Y O Y O O O Y Y O O O Y O Y O O Y Y O O Y O Y O O O Y Y O O O Y O Y O O Y Y O O Y O", "substrate_atoms": 132, "positions_from_the_learned_potential_A": [[0.0, 5.03, 7.04], [-1.78, 6.25, 6.78], [5.34, 3.82, 6.78], [-1.78, 7.55, 8.44], [0.0, 8.8, 8.61], [-3.56, 6.3, 8.61], [-3.56, 5.04, 10.46], [-1.78, 6.3, 10.39], [5.34, 3.78, 10.39], [-1.78, 7.56, 12.17], [3.56, 3.78, 12.17], [-0.0, 6.3, 12.17], [-3.56, 5.04, 13.96], [-1.78, 6.3, 13.96], [-1.78, 8.82, 13.96], [-1.78, 7.56, 15.74], [3.56, 3.78, 15.74], [-3.56, 6.3, 15.74], [-3.56, 5.04, 17.52], [-1.78, 6.3, 17.52], [-1.78, 8.82, 17.52], [-1.78, 7.56, 19.3], [3.56, 3.78, 19.3], [-3.56, 6.3, 19.3], [-3.6, 4.98, 21.01], [-1.9, 6.14, 21.1], [-1.73, 8.68, 21.09], [-1.76, 7.55, 22.86], [3.49, 4.01, 22.82], [-3.63, 6.55, 23.09], [-3.56, 5.16, 24.6], [-1.59, 6.18, 24.57], [-1.85, 8.77, 24.54], [-3.56, 5.03, 7.04], [-5.34, 6.25, 6.78], [1.78, 3.82, 6.78], [1.78, 2.52, 8.44], [3.56, 3.76, 8.61], [0.0, 1.26, 8.61], [7.12, 5.04, 10.46], [1.78, 1.26, 10.39], [1.78, 3.78, 10.39], [1.78, 2.52, 12.17], [-0.0, 3.78, 12.17], [-3.56, 6.3, 12.17], [0.0, 0.0, 13.96], [1.78, 1.26, 13.96], [1.78, 3.78, 13.96], [1.78, 2.52, 15.74], [0.0, 3.78, 15.74], [0.0, 1.26, 15.74], [0.0, 0.0, 17.52], [1.78, 1.26, 17.52], [1.78, 3.78, 17.52], [1.78, 2.52, 19.3], [-0.0, 3.78, 19.3], [-0.0, 1.26, 19.3], [-7.11, 5.05, 21.09], [-5.3, 6.15, 21.1], [1.65, 3.62, 21.13], [1.74, 2.63, 22.96], [-0.1, 4.01, 23.08], [-0.0, 1.45, 22.83], [0.02, 10.04, 24.6], [1.63, 1.18, 24.87], [1.85, 3.73, 24.71], [3.56, 5.03, 7.04], [1.78, 6.25, 6.78], [-5.34, 3.82, 6.78], [1.78, 7.55, 8.44], [-3.56, 3.76, 8.61], [0.0, 6.3, 8.61], [-0.0, 5.04, 10.46], [1.78, 6.3, 10.39], [-5.34, 3.78, 10.39], [1.78, 7.56, 12.17], [0.0, 8.82, 12.17], [3.56, 6.3, 12.17], [0.0, 5.04, 13.96], [1.78, 6.3, 13.96], [1.78, 8.82, 13.96], [1.78, 7.56, 15.74], [0.0, 8.82, 15.74], [0.0, 6.3, 15.74], [0.0, 5.04, 17.52], [1.78, 6.3, 17.52], [1.78, 8.82, 17.52], [1.78, 7.56, 19.3], [0.0, 8.82, 19.3], [0.0, 6.3, 19.3], [-0.02, 5.04, 21.13], [1.92, 6.15, 21.15], [1.75, 8.66, 21.08], [1.8, 7.52, 22.9], [0.1, 8.98, 22.92], [0.0, 6.6, 22.5], [-0.02, 4.84, 24.99], [1.49, 6.18, 24.59], [-5.1, 3.72, 24.7], [0.0, 10.07, 7.04], [5.34, 6.25, 6.78], [-1.78, 3.82, 6.78], [-1.78, 2.52, 8.44], [0.0, 3.76, 8.61], [3.56, 6.3, 8.61], [3.56, 5.04, 10.46], [-1.78, 1.26, 10.39], [-1.78, 3.78, 10.39], [-1.78, 2.52, 12.17], [-3.56, 3.78, 12.17], [-0.0, 1.26, 12.17], [3.56, 5.04, 13.96], [5.34, 6.3, 13.96], [-1.78, 3.78, 13.96], [-1.78, 2.52, 15.74], [-3.56, 3.78, 15.74], [3.56, 6.3, 15.74], [3.56, 5.04, 17.52], [5.34, 6.3, 17.52], [-1.78, 3.78, 17.52], [-1.78, 2.52, 19.3], [-3.56, 3.78, 19.3], [3.56, 6.3, 19.3], [3.6, 4.99, 21.03], [5.28, 6.16, 21.16], [-1.68, 3.6, 21.11], [-1.79, 2.59, 22.98], [-3.49, 3.99, 22.8], [3.62, 6.53, 23.23], [3.55, 5.0, 24.73], [-1.54, 1.18, 24.9], [-2.05, 3.73, 24.88], [-3.81, 4.87, 44.39], [1.96, 4.03, 44.42], [-1.82, 8.31, 44.32], [-5.56, 6.11, 44.38], [0.0, 9.6, 44.17], [0.04, 4.77, 44.09], [-1.46, 1.05, 43.96], [1.92, 8.37, 44.04], [-1.89, 3.93, 44.21], [3.83, 4.91, 43.9], [0.01, 6.23, 42.56], [1.95, 2.39, 42.7], [-3.42, 5.9, 42.52], [3.42, 6.45, 42.33], [-1.79, 2.47, 42.39], [-1.77, 7.5, 42.28], [0.15, 3.53, 42.27], [-0.13, 9.05, 42.04], [1.63, 7.58, 41.97], [3.59, 3.74, 41.99], [-0.18, 4.98, 40.59], [-1.58, 1.13, 40.5], [1.67, 1.62, 40.5], [-2.08, 3.79, 40.47], [-3.56, 5.39, 40.32], [3.58, 5.26, 40.33], [-5.03, 3.8, 40.17], [-1.65, 6.62, 40.17], [1.59, 6.13, 40.15], [-6.93, 5.02, 40.05], [3.55, 3.77, 38.69], [-1.6, 2.55, 38.66], [0.15, 4.02, 38.6], [-0.15, 8.55, 38.43], [1.78, 2.48, 38.37], [1.78, 7.52, 38.37], [3.71, 6.49, 38.31], [-3.71, 5.97, 38.14], [-1.96, 7.44, 38.08], [0.02, 1.19, 38.05], [3.37, 5.0, 36.7], [-5.15, 3.85, 36.57], [-1.9, 3.36, 36.55], [1.48, 6.2, 36.54], [-0.0, 4.61, 36.41], [-0.0, 9.77, 36.41], [-1.48, 6.2, 36.28], [1.9, 3.36, 36.28], [5.14, 3.84, 36.26], [-3.38, 5.0, 36.13], [-0.02, 1.19, 34.77], [1.96, 7.45, 34.74], [3.71, 5.97, 34.69], [-3.71, 6.48, 34.51], [-1.78, 7.51, 34.45], [-1.78, 2.48, 34.45], [0.15, 8.55, 34.4], [-0.15, 4.02, 34.22], [1.6, 2.55, 34.17], [-3.54, 3.77, 34.13], [6.94, 4.99, 32.78], [-1.58, 6.15, 32.65], [1.67, 6.63, 32.63], [5.04, 3.79, 32.63], [3.56, 5.39, 32.5], [-3.56, 5.26, 32.49], [2.09, 3.79, 32.37], [-1.66, 1.59, 32.36], [-5.54, 6.15, 32.34], [0.19, 5.0, 32.21], [-3.58, 3.79, 30.85], [-1.6, 7.59, 30.81], [0.15, 9.07, 30.78], [-0.16, 3.51, 30.6], [1.79, 7.52, 30.56], [1.77, 2.48, 30.51], [-3.42, 6.5, 30.46], [3.42, 5.96, 30.33], [-1.97, 2.41, 30.27], [0.03, 6.23, 30.22], [-3.74, 5.04, 28.81], [1.94, 3.85, 28.73], [-1.83, 8.33, 28.68], [1.5, 1.19, 28.63], [0.02, 9.66, 28.6], [-0.02, 4.74, 28.6], [-1.49, 1.15, 28.49], [1.94, 8.38, 28.47], [-2.0, 3.85, 28.45], [3.78, 4.92, 28.35], [-0.03, 6.13, 26.85], [1.96, 2.43, 26.73], [-3.44, 5.86, 26.64], [3.42, 6.31, 26.58], [-1.85, 2.45, 26.69], [-1.75, 7.51, 26.42], [0.06, 3.51, 26.59], [-0.04, 9.11, 26.45], [1.62, 7.51, 26.42], [3.64, 3.77, 26.48]], "relaxed_positions_A": [[0.0, 5.03, 7.04], [-1.78, 6.25, 6.78], [5.34, 3.82, 6.78], [-1.78, 7.55, 8.44], [0.0, 8.8, 8.61], [-3.56, 6.3, 8.61], [-3.56, 5.04, 10.46], [-1.78, 6.3, 10.39], [5.34, 3.78, 10.39], [-1.78, 7.56, 12.17], [3.56, 3.78, 12.17], [0.0, 6.3, 12.17], [-3.56, 5.04, 13.96], [-1.78, 6.3, 13.96], [-1.78, 8.82, 13.96], [-1.78, 7.56, 15.74], [3.56, 3.78, 15.74], [-3.56, 6.3, 15.74], [-3.56, 5.04, 17.52], [-1.78, 6.3, 17.52], [-1.78, 8.82, 17.52], [-1.78, 7.56, 19.3], [3.56, 3.78, 19.3], [-3.56, 6.3, 19.3], [-3.6, 4.98, 21.02], [-1.9, 6.14, 21.09], [-1.73, 8.68, 21.09], [-1.76, 7.55, 22.86], [3.47, 4.0, 22.83], [-3.62, 6.54, 23.06], [-3.56, 5.17, 24.59], [-1.59, 6.19, 24.56], [-1.84, 8.78, 24.53], [-3.56, 5.03, 7.04], [-5.34, 6.25, 6.78], [1.78, 3.82, 6.78], [1.78, 2.52, 8.44], [3.56, 3.76, 8.61], [0.0, 1.26, 8.61], [7.12, 5.04, 10.46], [1.78, 1.26, 10.39], [1.78, 3.78, 10.39], [1.78, 2.52, 12.17], [0.0, 3.78, 12.17], [-3.56, 6.3, 12.17], [0.0, 0.0, 13.96], [1.78, 1.26, 13.96], [1.78, 3.78, 13.96], [1.78, 2.52, 15.74], [0.0, 3.78, 15.74], [0.0, 1.26, 15.74], [0.0, 0.0, 17.52], [1.78, 1.26, 17.52], [1.78, 3.78, 17.52], [1.78, 2.52, 19.3], [0.0, 3.78, 19.3], [0.0, 1.26, 19.3], [-7.11, 5.05, 21.09], [-5.3, 6.16, 21.1], [1.66, 3.62, 21.12], [1.74, 2.63, 22.97], [-0.09, 4.0, 23.08], [-0.0, 1.44, 22.82], [0.02, 10.04, 24.59], [1.64, 1.19, 24.85], [1.85, 3.73, 24.73], [3.56, 5.03, 7.04], [1.78, 6.25, 6.78], [-5.34, 3.82, 6.78], [1.78, 7.55, 8.44], [-3.56, 3.76, 8.61], [0.0, 6.3, 8.61], [-0.0, 5.04, 10.46], [1.78, 6.3, 10.39], [-5.34, 3.78, 10.39], [1.78, 7.56, 12.17], [0.0, 8.82, 12.17], [3.56, 6.3, 12.17], [0.0, 5.04, 13.96], [1.78, 6.3, 13.96], [1.78, 8.82, 13.96], [1.78, 7.56, 15.74], [0.0, 8.82, 15.74], [0.0, 6.3, 15.74], [0.0, 5.04, 17.52], [1.78, 6.3, 17.52], [1.78, 8.82, 17.52], [1.78, 7.56, 19.3], [0.0, 8.82, 19.3], [0.0, 6.3, 19.3], [-0.02, 5.04, 21.13], [1.92, 6.15, 21.14], [1.76, 8.67, 21.07], [1.8, 7.52, 22.9], [0.11, 8.98, 22.91], [0.0, 6.6, 22.51], [-0.02, 4.84, 25.0], [1.5, 6.18, 24.58], [-5.1, 3.72, 24.7], [0.0, 10.07, 7.04], [5.34, 6.25, 6.78], [-1.78, 3.82, 6.78], [-1.78, 2.52, 8.44], [0.0, 3.76, 8.61], [3.56, 6.3, 8.61], [3.56, 5.04, 10.46], [-1.78, 1.26, 10.39], [-1.78, 3.78, 10.39], [-1.78, 2.52, 12.17], [-3.56, 3.78, 12.17], [0.0, 1.26, 12.17], [3.56, 5.04, 13.96], [5.34, 6.3, 13.96], [-1.78, 3.78, 13.96], [-1.78, 2.52, 15.74], [-3.56, 3.78, 15.74], [3.56, 6.3, 15.74], [3.56, 5.04, 17.52], [5.34, 6.3, 17.52], [-1.78, 3.78, 17.52], [-1.78, 2.52, 19.3], [-3.56, 3.78, 19.3], [3.56, 6.3, 19.3], [3.59, 4.99, 21.04], [5.28, 6.16, 21.15], [-1.69, 3.61, 21.11], [-1.79, 2.59, 22.99], [-3.49, 3.99, 22.8], [3.62, 6.52, 23.21], [3.55, 5.0, 24.73], [-1.55, 1.18, 24.89], [-2.04, 3.74, 24.88], [-3.82, 4.86, 44.39], [1.96, 4.03, 44.42], [-1.82, 8.31, 44.32], [-5.56, 6.11, 44.38], [-0.0, 9.6, 44.17], [0.04, 4.77, 44.09], [-1.46, 1.05, 43.97], [1.92, 8.37, 44.04], [-1.89, 3.93, 44.21], [3.83, 4.91, 43.9], [0.0, 6.23, 42.57], [1.95, 2.39, 42.7], [-3.42, 5.9, 42.52], [3.42, 6.45, 42.33], [-1.79, 2.47, 42.39], [-1.77, 7.5, 42.29], [0.15, 3.53, 42.27], [-0.13, 9.05, 42.04], [1.63, 7.58, 41.97], [3.59, 3.74, 42.0], [-0.19, 4.98, 40.59], [-1.58, 1.13, 40.5], [1.67, 1.62, 40.5], [-2.08, 3.79, 40.47], [-3.56, 5.39, 40.32], [3.58, 5.26, 40.34], [-5.03, 3.8, 40.18], [-1.65, 6.62, 40.18], [1.59, 6.13, 40.16], [-6.93, 5.02, 40.05], [3.54, 3.77, 38.69], [-1.6, 2.55, 38.66], [0.15, 4.02, 38.61], [-0.15, 8.55, 38.43], [1.78, 2.48, 38.37], [1.78, 7.52, 38.37], [3.71, 6.49, 38.31], [-3.71, 5.97, 38.14], [-1.96, 7.44, 38.09], [0.02, 1.19, 38.05], [3.37, 5.0, 36.7], [-5.15, 3.85, 36.57], [-1.9, 3.36, 36.55], [1.47, 6.2, 36.55], [-0.0, 4.61, 36.41], [-0.01, 9.77, 36.42], [-1.48, 6.2, 36.28], [1.9, 3.36, 36.28], [5.14, 3.84, 36.26], [-3.38, 5.0, 36.13], [-0.02, 1.18, 34.78], [1.96, 7.44, 34.74], [3.71, 5.97, 34.69], [-3.71, 6.48, 34.51], [-1.78, 7.51, 34.46], [-1.78, 2.48, 34.46], [0.14, 8.55, 34.4], [-0.15, 4.02, 34.22], [1.6, 2.55, 34.17], [-3.55, 3.77, 34.13], [6.94, 4.99, 32.78], [-1.58, 6.15, 32.65], [1.66, 6.63, 32.64], [5.04, 3.79, 32.63], [3.56, 5.39, 32.5], [-3.56, 5.26, 32.5], [2.08, 3.79, 32.37], [-1.66, 1.59, 32.36], [-5.54, 6.15, 32.34], [0.19, 5.0, 32.21], [-3.59, 3.79, 30.85], [-1.6, 7.58, 30.82], [0.15, 9.07, 30.78], [-0.16, 3.51, 30.6], [1.79, 7.52, 30.56], [1.77, 2.47, 30.52], [-3.42, 6.49, 30.46], [3.41, 5.96, 30.33], [-1.98, 2.41, 30.28], [0.03, 6.23, 30.22], [-3.75, 5.04, 28.82], [1.95, 3.84, 28.72], [-1.83, 8.32, 28.68], [1.5, 1.18, 28.63], [0.02, 9.65, 28.6], [-0.02, 4.73, 28.59], [-1.49, 1.15, 28.49], [1.94, 8.37, 28.47], [-2.0, 3.85, 28.45], [3.78, 4.91, 28.35], [-0.02, 6.13, 26.84], [1.96, 2.43, 26.74], [-3.43, 5.87, 26.63], [3.41, 6.31, 26.57], [-1.85, 2.46, 26.69], [-1.75, 7.51, 26.42], [0.06, 3.5, 26.59], [-0.04, 9.11, 26.45], [1.62, 7.51, 26.42], [3.64, 3.77, 26.48]], "largest_force_eV_per_A": 0.077}, "notes_on_the_results": {"warnings": ["In the slab of Y₂O₃, the elements' potentials have shifted from the bulk's by amounts that differ by 0.39 eV, and their mean places its edges."]}, "run_times": ["structure search with the learned potential PET-MAD and D3 (232 atoms): 782 s on 16 vCPUs (AMD EPYC).", "r²SCAN+rVV10 potentials and edges of a bulk crystal in our DFT code, 2 runs (3 to 40 atoms): 7 to 9 s each on 16 vCPUs (AMD EPYC, Intel Xeon).", "HSE06 band edges of a bulk crystal in our DFT code (3 atoms): 8 s on 16 vCPUs (Intel Xeon).", "HSE06 band edges of a bulk crystal in our DFT code (40 atoms): 12 s on 60 vCPUs (AMD EPYC).", "r²SCAN+rVV10 relaxation of a slab in our DFT code, 5 runs (100 to 232 atoms): 57 to 453 s each on 16 vCPUs (AMD EPYC).", "r²SCAN+rVV10 single point of a slab in our DFT code, 2 runs (232 atoms): 290 to 335 s each on 60 vCPUs (AMD EPYC).", "r²SCAN+rVV10 single point of a slab in our DFT code, 3 runs (100 to 132 atoms): 99 to 249 s each on 16 vCPUs (AMD EPYC)."]}